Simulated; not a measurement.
{"formula": "Sc2Nb2C3", "space_group": "C2/m", "property": "plasma frequency and Fermi velocity", "method": {"name": "r²SCAN", "program": "The DFT code and BoltzTraP2 26.3.1", "known_error": "In our tests on 28 metals, its plasma frequencies missed the measured ones by 13% in the median and were mostly too high, most of all in the magnets Fe and FeSn, at 1.7 and 2.6 times the measured."}, "notes": ["BoltzTraP2 interpolated the bands from 636 irreducible k-points. The sums over the Fermi surface are at 300 K, without spin–orbit coupling. The plasma frequency is Drude's, unscreened. All electrons are taken to have one mean free path λ, which isn't calculated. Correlations that make electrons heavier are left out."], "structure": {"cell": {"a": 10.616, "b": 3.184, "c": 5.644, "beta": 98.63}, "sites": [["Sc", "4i", 0.1318, 0, 0.3789], ["Nb", "4i", 0.3717, 0, 0.0952], ["C", "2a", 0, 0, 0], ["C", "4i", 0.2494, 0, 0.7602]], "relaxed_in": "r²SCAN", "starting_structure": "a guess, made by putting other elements into another crystal's structure, and relaxing or resizing it with learned potentials"}, "values": {"plasma_frequency_eV": 3.61, "rms_fermi_velocity_1e5_m_per_s": 4.57, "resistivity_times_mean_free_path_1e-16_ohm_m2": 18.2, "lowest_plasma_frequency_eV": 2.68, "highest_plasma_frequency_eV": 4.15, "resistivity_times_mean_free_path_along_best_axis_1e-16_ohm_m2": 13.8, "resistivity_times_mean_free_path_along_worst_axis_1e-16_ohm_m2": 29.3}, "ground_state": {"method": "r²SCAN", "program": "dft", "energy_above_hull_meV_per_atom": 3, "magnetic_order": "none"}, "notes_on_the_results": {"notes": ["The plasma frequency is 4.15 eV along b, 3.83 at 13° from the normal to the bc plane and 2.68 at 13° from c, with a root mean square of 3.61. On their own k-mesh, these sums have 0.32 states per eV and atom at the Fermi level.", "The resistivity times λ is 13.8 × 10⁻¹⁶ Ω m² along b, 17.1 at 9° from the normal to the bc plane and 29.3 at 9° from c, with a harmonic mean of 18.2."]}, "run_times": {"this_property": ["r²SCAN single point with band energies, 3 runs (7 atoms, 432 k-points): from 7 s (bands at 214 k-points) to 10 s (bands at 320 k-points) on 16 vCPUs (AMD EPYC), summing to 25 s.", "BoltzTraP2, band interpolation and Boltzmann transport, 2 runs (7 atoms, 3 bands): 3 s (214 irreducible k-points) and 4 s (636 irreducible k-points) on 4 vCPUs (AMD EPYC).", "Together these used 7.1 vCPU-minutes."]}}